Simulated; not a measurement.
{"film": "amorphous Ga–Zn oxide (Ga:Zn = 1:1)", "defect": "one added F", "series": "Added F atoms in amorphous Ga–Zn oxide (Ga:Zn = 1:1), from site to site", "method": "Plane-wave PAW DFT in our DFT code, at the one k-point (¼, ¼, ¼) and at the film's own fixed lattice. r²SCAN found the structures, with the middle of a smooth cutoff at 330 eV in the searches and then at 540 eV. HSE06, DD-PBE0 and HISS are single points at those structures, at 510 eV. DD-PBE0 has 1/ε∞ = 0.306 of exact exchange, by the film's calculated ε∞, and HISS is a double range-separated hybrid. An even number of electrons was relaxed without spin, and then tested for a lower magnetic state in r²SCAN, but not in the hybrids. \"HSE06, relaxed\" is no single point, but has each structure converged again in HSE06. At each charge DFT relaxed starting structures about the site. Where a first round of those gave a form of the wanted sort, with an even number of electrons, a learned potential proposed more. The lowest form of that sort was taken, which needn't be the lowest in the cell. Where hops were searched, it then settled, step by step, into any lower minimum that it reaches with its charge kept, either over less than 0.2 eV or, if that minimum is no hop away, by a way no higher than its lowest hop. The film wasn't annealed about it. Only the ion F⁻ was searched, between the film's atoms or in the place of an O that it pushes out. The first starts lay within about 3.5 Å of the chosen O, and were followed wherever they relaxed to. A hop moves the defect by over 1.5 Å, or changes which anions are bonded to each other. It keeps its charge all the way, and in r²SCAN has a barrier back of at least 0.15 eV. Ways on which the charge leaves for a band weren't aimed at, and don't count. A move of under 2.5 Å counts only if the ion both loses a metal and gains one. Changing places with an O was hardly searched. A hop may only cross the void that it's in, and leaving that can take several times as much, so the lowest doesn't show how mobile it is. A hop's barrier is r²SCAN's highest saddle over the start, with no zero-point energy or correction for images. Where it has several, those within 0.1 eV of that one were tested too, and some lower ones, as where its prefactor is large. Its rate adds the waiting time over any of them that lengthens the wait by a quarter or more in some method. An untested one may still be the slowest. A rate is along that one way, and counts no time in any minimum but the start. A hop's end may fall further. A single hop may be undone, so these aren't the activation energies of diffusion. Climbing-image nudged elastic bands (NEBs) ran towards the likeliest neighbouring minima. A saddle was sought at each hump, and any that converged was relaxed down both sides, until saddles, or NEBs with no hump, joined the two ends, or a few rounds had run. The lowest hops found are given, with each sort of end in turn. Rates are from harmonic transition-state theory with quantum modes and no thermal expansion, times Skodje and Truhlar's tunnelling factor for a parabolic barrier. A prefactor is one saddle's rate divided by exp(−barrier/kT), so it includes the zero-point energy, which the barrier leaves out. Every method's rate has r²SCAN's prefactor, in which any other mode within 15 cm⁻¹ of zero counts as 15. The modes are the whole cell's, at the lower cutoff. Structures and charges are r²SCAN's. A way that was still unjoined after a few rounds of NEBs was dropped, unless those put it under every joined hop, in which case more were run. In, Ga and Zn count as bonded to O, F or N within 2.65, 2.35 and 2.5 Å, and to Cl within 0.35 more. Two anions are bonded within 2.1 Å, or 2.3 with Cl. A metal's count of O leaves out an added O₂. Its bond to O is broken or made if it passes that length by 0.15 Å on both sides.", "film's_making": "The film is modelled by 8 cubic, periodic and stoichiometric cells of 162 atoms, with no surface and no hydrogen of their own. A learned potential cooled each from a melt, at 10 K/ps from 1,900 to 700 K, at no pressure. r²SCAN relaxed the cells to zero pressure, though a cube keeps a shear stress of about 1 GPa, and aged them: it put a vacancy (neutral, and +2) or a proton at each O, or a hydride beside each metal atom, relaxed, undid that and relaxed again, and kept any form that was over 0.04 eV lower with no O–O or metal–metal bond. A wider search can still find lower ones. A sputtered or ALD film isn't made so, and its structure may differ.", "known_errors": "At 14 sites of seven such defects in two compositions, r²SCAN's search was repeated with about twice the starts and paths. Two, of F and Cl in an O's place, found lower starts and hadn't ended. Of the others' 14 lowest barriers, eight stayed within 0.05 eV, and six fell, by 3 to 23%, so a lower hop is often missed. Converged again in cells four times as large, in r²SCAN at the lower cutoff, 13 barriers moved by 0.06 eV (root mean square; 4% of their mean), and one of them by about 20%. Another, which moves 26 atoms, didn't converge there. At the same structures, 94 r²SCAN barriers, none of them O₂'s, differed in VASP by 0.05 eV (root mean square; 4% of their mean), and the oxide ion's by 9%. Against the RPA at the same structures, 131 barriers of F, Cl, N₂ and the oxide ion differed by 8% in r²SCAN, 4% in HSE06, 5% in DD-PBE0 and 14% in HISS (root mean squares, over their mean of 1.3 eV). These defects' prefactors weren't tested, and nor was the harmonic approximation.", "lab_check": "We know of no measured barrier or rate that is surely this defect's, so these values are unchecked.", "cell": {"atoms": "Ga36 Zn36 O90", "side_Å": 12.61, "film's_density_g/cm³": 5.17}, "site": "cell 1, site 138, an O that was chosen at random, apart from its cell's others", "charges": [{"charge": "−1", "start": {"it_is": "a fluoride ion", "its_anions": [{"atom": "F", "its_metals_(and_how_many_O_each_has)": "Zn at 1.95 Å (3 O), Zn at 1.97 Å (3 O), Zn at 2.43 Å (4 O)", "Bader_charge_e": -0.79}]}, "search": "21 relaxations at neighbouring places, 27 NEBs and 30 saddles, some of which may be the same", "hops": [{"hop": "F moves to another place", "its_move_Å": 3.1, "its_metals": {"kept": "none", "lost": "Zn3", "gained": "GaZn2"}, "saddles_on_the_way": 3, "film's_change": {"furthest_move": "F by 3.10 Å", "move_over_0.5_Å": "1 F, 11 O, 5 Zn and 4 Ga", "bonds_broken": "1 Ga–O and 4 Zn–O", "bonds_made": "2 Ga–O and 7 Zn–O"}, "saddle": {"its_unstable_mode_moves_most": "F", "its_anions": [{"atom": "F", "its_metals_(and_how_many_O_each_has)": "Zn at 1.98 Å (3 O), Zn at 2.26 Å (4 O)", "Bader_charge_e": -0.8}], "atoms_within_3.5_Å_of_the_moving_F_xyz": "F 0.00 0.00 0.00; Zn -1.52 1.17 0.48; Zn 1.73 -0.26 -1.44; O 1.21 -2.09 -0.88; Zn 0.79 -0.64 2.37; O -0.62 1.18 2.23; O 0.47 1.02 -2.40; O 1.72 2.05 0.25; Zn 0.44 2.57 -1.16; O -0.83 -1.81 2.10; O -2.90 -0.16 0.49; Ga 1.10 2.09 1.96; Zn -1.10 -0.02 -2.87; Ga -2.26 -1.83 1.00; O -1.70 -2.67 -0.59; O -1.45 2.98 -0.27", "imaginary_wavenumber_cm⁻¹": 67}, "end": {"it_is": "a fluoride ion", "its_anions": [{"atom": "F", "its_metals_(and_how_many_O_each_has)": "Zn at 2.05 Å (5 O), Ga at 2.15 Å (4 O), Zn at 2.15 Å (4 O)", "Bader_charge_e": -0.8}]}, "end_over_the_start_eV": {"r²SCAN": 0.42, "HSE06": 0.59, "DD-PBE0": 0.69, "HISS": 0.93, "HSE06, relaxed": 0.6}, "barrier_eV": {"r²SCAN": 0.75, "HSE06": 0.89, "DD-PBE0": 0.98, "HISS": 1.12, "HSE06, relaxed": 0.9}, "barrier's_range_across_methods": {"eV": 0.38, "percent_of_their_mean": 41}, "zero-point_change_eV": -0.11, "other_saddles_that_slow_it": [{"over_r²SCAN's_highest_eV": {"r²SCAN": 0.0, "HSE06": 0.0, "DD-PBE0": 0.0, "HISS": 0.01}, "imaginary_wavenumber_cm⁻¹": 69, "zero-point_change_eV": -0.11, "prefactor_THz": {"100 °C": 220.0, "250 °C": 140.0, "400 °C": 110.0}}, {"over_r²SCAN's_highest_eV": {"r²SCAN": -0.13, "HSE06": -0.19, "DD-PBE0": -0.26, "HISS": -0.39}, "imaginary_wavenumber_cm⁻¹": 58, "zero-point_change_eV": -0.04, "prefactor_THz": {"100 °C": 71.0, "250 °C": 65.0, "400 °C": 62.0}}], "rates": {"100 °C": {"prefactor_THz": 450.0, "log10_of_the_rate_per_second": {"r²SCAN": 4.1, "HSE06": 2.1, "DD-PBE0": 1.0, "HISS": -1.1, "HSE06, relaxed": 2.0}, "range_in_decades": 5.2}, "250 °C": {"prefactor_THz": 290.0, "log10_of_the_rate_per_second": {"r²SCAN": 6.8, "HSE06": 5.4, "DD-PBE0": 4.5, "HISS": 3.0, "HSE06, relaxed": 5.3}, "range_in_decades": 3.7}, "400 °C": {"prefactor_THz": 240.0, "log10_of_the_rate_per_second": {"r²SCAN": 8.2, "HSE06": 7.2, "DD-PBE0": 6.6, "HISS": 5.4, "HSE06, relaxed": 7.1}, "range_in_decades": 2.9}}, "notes": ["Its rates count the other saddles given too, while the barrier and the prefactor beside them are those of r²SCAN's highest alone. A height over it is from single points at both saddles, as the search left them, with spin tested only at a narrow gap. Relaxed HSE06 takes HSE06's.", "Much of the cell rearranges on the way, so its barrier and prefactor may depend strongly on the cell's size."]}, {"hop": "F moves to another place", "its_move_Å": 2.94, "its_metals": {"kept": "none", "lost": "Zn3", "gained": "Ga2"}, "saddles_on_the_way": 4, "film's_change": {"furthest_move": "F by 2.94 Å", "move_over_0.5_Å": "1 F, 4 Zn, 1 Ga and 1 O", "bonds_broken": "1 Ga–O and 2 Zn–O", "bonds_made": "1 Ga–O and 5 Zn–O"}, "saddle": {"its_unstable_mode_moves_most": "F", "its_anions": [{"atom": "F", "its_metals_(and_how_many_O_each_has)": "Ga at 1.95 Å (4 O), Zn at 2.24 Å (4 O), Ga at 2.33 Å (4 O)", "Bader_charge_e": -0.81}], "atoms_within_3.5_Å_of_the_moving_F_xyz": "F 0.00 0.00 0.00; Ga -0.29 1.90 -0.36; Zn 0.46 -0.25 2.18; Ga -1.04 -2.08 0.10; O 0.16 1.72 1.60; O -0.23 -1.89 -1.56; O -0.45 1.30 -2.18; O 0.04 -2.07 1.59; Ga -0.45 -0.44 -2.66; O -2.67 -1.39 0.70; O -2.01 2.47 0.14; Zn 1.71 -2.05 -1.89", "imaginary_wavenumber_cm⁻¹": 110}, "end": {"it_is": "a fluoride ion", "its_anions": [{"atom": "F", "its_metals_(and_how_many_O_each_has)": "Ga at 2.01 Å (4 O), Ga at 2.03 Å (4 O)", "Bader_charge_e": -0.81}]}, "end_over_the_start_eV": {"r²SCAN": 0.78, "HSE06": 0.89, "DD-PBE0": 0.96, "HISS": 1.07, "HSE06, relaxed": 0.9}, "barrier_eV": {"r²SCAN": 1.05, "HSE06": 1.14, "DD-PBE0": 1.2, "HISS": 1.34, "HSE06, relaxed": 1.15}, "barrier's_range_across_methods": {"eV": 0.29, "percent_of_their_mean": 24}, "zero-point_change_eV": -0.08, "rates": {"100 °C": {"prefactor_THz": 200.0, "log10_of_the_rate_per_second": {"r²SCAN": 0.1, "HSE06": -1.1, "DD-PBE0": -2.0, "HISS": -3.8, "HSE06, relaxed": -1.2}, "range_in_decades": 3.9}, "250 °C": {"prefactor_THz": 150.0, "log10_of_the_rate_per_second": {"r²SCAN": 4.0, "HSE06": 3.2, "DD-PBE0": 2.6, "HISS": 1.3, "HSE06, relaxed": 3.1}, "range_in_decades": 2.8}, "400 °C": {"prefactor_THz": 130.0, "log10_of_the_rate_per_second": {"r²SCAN": 6.2, "HSE06": 5.6, "DD-PBE0": 5.1, "HISS": 4.1, "HSE06, relaxed": 5.5}, "range_in_decades": 2.1}}}], "barriers_of_the_other_hops_that_were_found,_in_r²SCAN_at_the_lower_cutoff_eV": [1.65, 1.78, 2.08]}], "note_on_the_runs": "A run of rough relaxations has up to four, with the time of all and the steps of the longest.", "run_times": ["rough r²SCAN relaxations of a search, in our DFT code, 6 runs (163 atoms): 103 to 1,553 s each on 4 vCPUs (AMD EPYC, Intel Xeon).", "rough r²SCAN bands, with their saddles and descents, in our DFT code, 27 runs (163 atoms): 299 to 4,875 s each on 4 vCPUs (AMD EPYC, Intel Xeon).", "r²SCAN saddle search and single point, in our DFT code, 2 runs (163 atoms): 271 to 446 s each on 8 vCPUs (Intel Xeon).", "single points in HSE06, DD-PBE0, HISS, with the search for lower states, in our DFT code, 4 runs (163 atoms): 40 to 58 s each on one H100.", "HSE06 saddle search and single point, in our DFT code, 2 runs (163 atoms): 26 to 27 s each on one H100.", "r²SCAN relaxation and single point, in our DFT code, 2 runs (163 atoms): 330 to 437 s each on 8 vCPUs (Intel Xeon).", "HSE06 relaxation and single point, in our DFT code, 2 runs (163 atoms): 23 to 24 s each on one H100.", "the whole cell's rough r²SCAN force constants, by finite differences, in our DFT code, 5 runs (163 atoms): 185 to 241 s each on one H100.", "single points in r²SCAN, HSE06, DD-PBE0, HISS, with the search for lower states, in our DFT code, 3 runs (163 atoms): 49 to 81 s each on one H100."]}